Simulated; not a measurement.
{"formula": "La4SiO8", "space_group": "Pnma", "property": "orbital make-up of the electronic states", "method": {"name": "r²SCAN, with Löwdin's projections of the states", "program": "our DFT code", "known_error": "In our tests on 61 crystals, our DFT code and VASP agreed within 0.05 eV on a centre and 1 point on a share nine times in ten, but another choice of orbitals often changes a share by 10 to 60% of itself, and typically moves a centre by 0.1 eV, or by 0.3 for an early metal's d and 0.7 for a metal's p."}, "notes": ["Our DFT code projects the states on free atoms' orbitals, made orthogonal by Löwdin's method, and our own script averages over energy, so counts and shares are approximate.", "A shell's centre is the mean energy of the middle 80% of its filled states, over all its element's atoms, and its marks are the means around their 10% and 90% points. Its count includes its share of the bonds, so a formally empty shell has one too.", "What a shell has below the lowest energy that is counted, as in the 2s bands of N, O and F, is left out, so its count can be short.", "Energies are from the valence-band top, and states are counted down to −12 eV. A shell may have gaps between its marks, so its centre is a mean and needn't be a level. Weight in a distant band can pull a mark far out, and the centre too.", "The shares of the highest filled and the lowest empty state are means over any states that are degenerate with them. Those within 0.3 eV can differ, since a flatter band nearby can outweigh that state.", "The rest of the states lies in shells that aren't named, such as most elements' outer s, or in no orbital, as between the atoms. Most metals' empty p shells aren't projected on, so their neighbours' counts and shares take in part of that weight.", "The d shell of La is wide enough to take in part of the neighbours' states, so its weight in the filled states can be too high.", "The f shell of La is empty in the free atom, so its count is mixed in from other states, and its weight in the filled states depends much on the projection.", "r²SCAN puts the empty f levels of La too low, so their share of the lowest empty states can be too high.", "The remaining notes are on the crystal's structure and ground state.", "The gap in r²SCAN is typically 20 to 30% too narrow, by our tests."], "values": {"filled_shells": {"La 5d": {"electrons_per_atom": 1.1, "centre_eV": -1.97, "lower_mark_eV": -3.5, "upper_mark_eV": -0.9}, "La 4f": {"electrons_per_atom": 0.2, "centre_eV": -1.08, "lower_mark_eV": -2.5, "upper_mark_eV": -0.3}, "Si 3p": {"electrons_per_atom": 0.9, "centre_eV": -3.85, "lower_mark_eV": -4.2, "upper_mark_eV": -2.5}, "O 2p": {"electrons_per_atom": 4.8, "centre_eV": -1.69, "lower_mark_eV": -3.8, "upper_mark_eV": -0.4}}, "shares_within_0.3_eV_of_the_valence_band_top_percent": {"O 2p": 88, "La 4f": 4, "La 5d": 3, "the rest": 5}, "shares_within_0.3_eV_of_the_conduction_band_bottom_percent": {"La 5d": 54, "La 4f": 34, "O 2p": 7, "the rest": 4}, "shares_of_the_highest_filled_state_percent": {"O 2p": 89, "La 4f": 4, "La 5d": 2, "the rest": 4}, "shares_of_the_lowest_empty_state_percent": {"La 5d": 53, "La 4f": 31, "O 2p": 8, "the rest": 7}}, "structure": {"cell": {"a": 18.127, "b": 7.642, "c": 5.795}, "sites": [["La", "4c", 0.0095, 0.25, 0.0124], ["La", "4c", 0.2185, 0.25, 0.0275], ["La", "8d", 0.1053, 0.0085, 0.514], ["Si", "4c", 0.3082, 0.25, 0.4927], ["O", "4c", 0.1166, 0.25, 0.2592], ["O", "4c", 0.1246, 0.25, 0.7688], ["O", "4c", 0.3386, 0.25, 0.7605], ["O", "4c", 0.3764, 0.25, 0.3014], ["O", "8d", 0.0043, 0.5148, 0.26], ["O", "8d", 0.2409, 0.5747, 0.9328]], "relaxed_in": "r²SCAN", "starting_structure": "a guess, made by putting other elements into another crystal's structure, and relaxing or resizing it with learned potentials"}, "ground_state": {"method": "r²SCAN", "program": "our DFT code", "energy_above_hull_meV_per_atom": 0, "magnetic_order": "none"}, "run_times": {"this_property": ["Our DFT code, r²SCAN single point with density of states (52 atoms, 60 k-points, 240-point k-mesh for the density of states): 3.0 min on 16 vCPUs (AMD EPYC)."]}}